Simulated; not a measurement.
{"series": "Adsorption of the radicals CH3, NH2, OH and F on amorphous HfO₂ with 6.7 OH per nm²", "what_changes": "the element", "about": "These values are gathered from the members' own records, and the series may have further members that aren't given here. A pair of members is compared in the methods that have both. The methods disagree on it if two put it in opposite orders, each by more than any stated margin, and it's otherwise too close to tell if one is within that margin. Signs are counted likewise. A percentage is null where the mean size is within the margin. Agreement between methods doesn't show that they're right.", "quantities": [{"quantity": "adsorption energy, in eV", "methods_and_checks": ["Plane-wave PAW DFT, with one adsorbate in a periodic slab's cell. A learned potential proposed the poses, r²SCAN+rVV10 relaxed the best, and the other functionals took its lowest structure, which they relaxed again on metals and left as it was elsewhere, so another form may be lower in them. Each value is for the lowest structure found in which the adsorbate stays whole, counted from the clean slab and the free adsorbate, and is negative for binding. A member that reacted in every start, or in effect in its lowest structure, is missing. Reactions weren't searched for and no barrier was calculated, so a member with no remark on a lower product may be only metastable too. Members can also differ in their cell, as each one's coverage shows, and unlike surfaces in their slab's thickness and in how fully they're ended."], "members": [{"member": "CH3", "note": "0.8 per nm²; no bond to the surface; its class is unchecked against measurements", "r²SCAN+rVV10": -0.22, "rev-vdW-DF2": -0.2, "RPBE-D3": -0.24, "HSE06-D3": -0.24, "ωB97M-V": -0.2}, {"member": "NH2", "note": "0.8 per nm²; N bonded to the surface's Hf at 2.35 Å, reaching below the outermost atoms; the search also met a lower product of a reaction, at -1.15 eV in r²SCAN+rVV10; its class is unchecked against measurements", "r²SCAN+rVV10": -0.99, "rev-vdW-DF2": -0.96, "RPBE-D3": -0.85, "HSE06-D3": -0.87, "ωB97M-V": -0.91}, {"member": "OH", "note": "0.8 per nm²; O bonded to the surface's Hf at 2.22 Å, reaching below the outermost atoms; its class is unchecked against measurements", "r²SCAN+rVV10": -1.65, "rev-vdW-DF2": -1.7, "RPBE-D3": -1.32, "HSE06-D3": -1.37, "ωB97M-V": -1.37}, {"member": "F", "note": "0.8 per nm²; F bonded to the surface's Hf at 1.97 Å, reaching below the outermost atoms; its class is unchecked against measurements", "r²SCAN+rVV10": -2.95, "rev-vdW-DF2": -3.08, "RPBE-D3": -2.76, "HSE06-D3": -2.6, "ωB97M-V": -2.52}], "agreement": {"margin": 0.05, "all methods": {"on_each_member's_sign": {"agree": 4, "disagree": 0}, "on_each_pair's_order": {"agree": 6, "disagree": 0}}, "rev-vdW-DF2 against r²SCAN+rVV10": {"on_each_member's_sign": {"agree": 4, "disagree": 0}, "on_each_pair's_order": {"agree": 6, "disagree": 0}, "mean_difference": -0.0325, "mean_absolute_difference_as_percent_of_the_mean_size": 4.0, "mean_absolute_difference_in_changes_between_members_as_percent_of_their_mean_size": 6.2}, "RPBE-D3 against r²SCAN+rVV10": {"on_each_member's_sign": {"agree": 4, "disagree": 0}, "on_each_pair's_order": {"agree": 6, "disagree": 0}, "mean_difference": 0.16, "mean_absolute_difference_as_percent_of_the_mean_size": 11.7, "mean_absolute_difference_in_changes_between_members_as_percent_of_their_mean_size": 12.4}, "HSE06-D3 against r²SCAN+rVV10": {"on_each_member's_sign": {"agree": 4, "disagree": 0}, "on_each_pair's_order": {"agree": 6, "disagree": 0}, "mean_difference": 0.182, "mean_absolute_difference_as_percent_of_the_mean_size": 13.3, "mean_absolute_difference_in_changes_between_members_as_percent_of_their_mean_size": 14.4}, "ωB97M-V against r²SCAN+rVV10": {"on_each_member's_sign": {"agree": 4, "disagree": 0}, "on_each_pair's_order": {"agree": 6, "disagree": 0}, "mean_difference": 0.202, "mean_absolute_difference_as_percent_of_the_mean_size": 13.9, "mean_absolute_difference_in_changes_between_members_as_percent_of_their_mean_size": 16.2}}}]}